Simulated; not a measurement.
{"film": "amorphous In–Ga–Zn oxide (In:Ga:Zn = 4:1:1)", "defect": "one H in an oxygen vacancy", "series": "Single H atoms in oxygen vacancies in amorphous In–Ga–Zn oxide (In:Ga:Zn = 4:1:1), from site to site", "method": "Plane-wave PAW DFT in our DFT code, at the one k-point (¼, ¼, ¼) and at the film's own fixed lattice. r²SCAN found the structures, with the middle of a smooth cutoff at 330 eV in the searches and then at 540 eV. HSE06, DD-PBE0 and HISS are single points at those structures, at 510 eV. DD-PBE0 has 1/ε∞ = 0.257 of exact exchange, by the film's calculated ε∞, and HISS is a double range-separated hybrid. An even number of electrons was relaxed without spin, and then tested for a lower magnetic state in r²SCAN, but in the hybrids only at saddles with a narrow gap. \"HSE06, relaxed\" is no single point, but has each structure converged again in HSE06. At each charge DFT relaxed starting structures about the site, and for a full shell that stayed there a learned potential proposed more. The lowest form at the site was taken, which needn't be the lowest in the cell. Where hops were searched, it then settled, step by step, into any lower minimum that it reaches with its electrons kept, either over less than 0.2 eV or, if that minimum is no hop away, by a way no higher than its lowest hop. Values are for the settled form unless they say otherwise. Only forms with the H on metal were searched, and a hydroxyl beside trapped electrons may lie lower. Further electrons count as the defect's if a metal within 4.2 Å of the H has a good share of them, so their trap may be a new bond beside it. Some starts at −1 moved metals or an O by 1 to 3 Å to make room for one, and how fast such a form arises is unknown. The learned potential followed up only the first round of those starts, and only where that gave a new or lower form. A hop moves an O or H by over 1.5 Å to another site, or changes what an H is bonded to. It keeps any trapped electrons at every minimum and saddle on its way, and in r²SCAN has a barrier back of at least 0.15 eV. Its barrier is r²SCAN's highest saddle over the start, with no zero-point energy or correction for images. Where it has several, those within 0.1 eV of that one were tested too, and some lower ones, as where its prefactor is large. Its rate adds the waiting time over any of them that lengthens the wait by a quarter or more in some method. An untested one may still be the slowest. A rate is along that one way, and counts no time in any minimum but the start. A hop's end may fall further. A single hop may be undone, so these aren't the activation energies of diffusion. Climbing-image nudged elastic bands (NEBs) ran towards the likeliest neighbouring minima. A saddle was sought at each hump, and any that converged was relaxed down both sides, until saddles, or NEBs with no hump, joined the two ends, or a few rounds had run. The lowest hops found are given, with each sort of end in turn. Rates are from harmonic transition-state theory with quantum modes and no thermal expansion, times Skodje and Truhlar's tunnelling factor for a parabolic barrier. A prefactor is one saddle's rate divided by exp(−barrier/kT), so it includes the zero-point energy, which the barrier leaves out. Every method's rate has r²SCAN's prefactor, in which any other mode within 15 cm⁻¹ of zero counts as 15. The modes are the whole cell's, at the lower cutoff. Structures and charges are r²SCAN's. In, Ga and Zn count as bonded to O within 2.65, 2.35 and 2.5 Å, and to H within 2.45, 2.2 and 2.25. A bond to O is broken or made if it passes that by 0.15 Å on both sides. Coordinates are in Å from the O, the vacant site, the H or the middle of two H.", "film's_making": "The film is modelled by 7 cubic, periodic and stoichiometric cells of 174 atoms, with no surface and no hydrogen of their own. A learned potential cooled each from a melt, at 10 K/ps from 1,900 to 700 K, at no pressure. 1 more of this film's cells was dropped for beginning to crystallise. r²SCAN relaxed the cells to zero pressure, though a cube keeps a shear stress of about 1 GPa, and aged them: it put a vacancy (neutral, and +2) or a proton at each O, or a hydride beside each metal atom, relaxed, undid that and relaxed again, and kept any form that was over 0.04 eV lower with no O–O or metal–metal bond. A wider search can still find lower ones. A sputtered or ALD film isn't made so, and its structure may differ.", "known_errors": "At 34 sites r²SCAN's search was repeated with twice the effort and another seed. Of their 50 lowest barriers, 37 stayed within 0.05 eV. The rest moved by a median of 24%, and three several-fold, mostly as the defect began in another form. At the full cutoff and with opposite finite differences, 12 hops' r²SCAN prefactors moved by 0.08 of a decade (root mean square; 20%), but the harmonic approximation itself wasn't tested. Converged again in cells eight times as large, in r²SCAN at the lower cutoff, 61 barriers moved by 0.10 eV (root mean square; 12% of their mean), and most where the defect rearranges the film widely. Nine more had saddles whose filled level lay over r²SCAN's conduction edge or within 0.3 eV of it, and at least four of those ionised. Even with their electrons kept at the defect, the nine fell by 25% on average (17% in HSE06 at those structures), and two by over 75%. At the same structures, 31 r²SCAN barriers differed in VASP by 0.05 eV (root mean square; 6%). Against the RPA at the same structures, 36 barriers of defects with H were on average 12% lower in r²SCAN, and 7 to 8% in HSE06 and DD-PBE0, while HISS's scattered by 12%. For 24 of bare vacancies, the root mean square difference was 5% in HSE06 and DD-PBE0, 10% in r²SCAN and 14% in HISS.", "lab_check": "We found no measured barrier or rate that is known to be this defect's, so these values are unchecked. Models of films' anneals and transistors' drift that were built on like calculations have missed their tests against measurements.", "cell": {"atoms": "In48 Ga12 Zn12 O102", "side_Å": 13.18, "film's_density_g/cm³": 6.37}, "site": "cell 3, site 165 (In3Ga), an O that was chosen at random, apart from its cell's others", "charges": [{"charge": "+1", "start": {"vacant_O_site_in_the_perfect_film": {"its_metals_(and_how_many_O_each_has)": "Ga at 1.88 Å (4 O), In at 2.24 Å (6 O), In at 2.27 Å (6 O), In at 2.58 Å (6 O)", "Bader_charge_e": -1.33, "electron's_potential_energy_over_the_mean_at_O_eV": 0.08}, "hydrogen_is": "H on metal", "hydrogen": [{"nearest_O_Å": 2.595, "its_metals": "In at 1.95 Å (5 O), In at 1.96 Å (5 O)", "Bader_charge_e": -0.47}]}, "search": "36 relaxations at neighbouring places, 20 NEBs and 30 saddles", "ionising": "It can give electrons to the conduction band, as it becomes a hydroxyl. In r²SCAN the lowest such way found has its top 1.06 eV over the start. That is only an upper bound, and has no rate, since the band lies well over its true edge at this k-point. That way is lower than any hop that was found at this charge, so in r²SCAN it would probably ionise first.", "hops": [{"hop": "from H on metal to a hydroxyl", "saddles_on_the_way": 1, "H_moves_Å": [3.5], "film's_change": {"furthest_move": "O by 1.70 Å", "move_over_0.5_Å": "1 O", "bonds_broken": "2 In–O and 1 Ga–O", "bonds_made": "2 In–O"}, "saddle": {"its_unstable_mode_moves_most": "H", "hydrogen": [{"nearest_O_Å": 1.625, "its_metals": "In at 1.89 Å (4 O), In at 1.90 Å (4 O)", "Bader_charge_e": -0.22}], "atoms_within_3.5_Å_of_the_moving_H_xyz": "H 0.00 0.00 0.00; O -0.34 -0.44 1.53; In -1.21 1.36 -0.47; In 0.84 -1.00 -1.38; Ga 1.13 0.28 2.32; Ga 1.91 1.88 -0.54; O -0.85 -2.32 -1.32; O 2.02 1.61 1.29; O 1.71 -2.42 -0.10; O 2.47 0.45 -1.57; O 0.35 2.88 -0.90; O -2.93 0.13 -0.84; O -2.05 2.04 1.31", "imaginary_wavenumber_cm⁻¹": 891}, "end": {"hydrogen_is": "a hydroxyl", "hydrogen": [{"nearest_O_Å": 0.971, "next_O_Å": 2.08, "between_those_O_Å": 2.99, "nearest_O's_metals": "Ga at 1.89 Å (4 O), In at 2.35 Å (6 O)", "Bader_charge_e": 0.58}], "trapped_electrons": {"of_the_highest_filled_level": "In with 4 O has 17% (and gains 0.59 e), In with 4 O has 17% (and gains 0.58 e)", "closest_of_those_metals": "In–In at 2.83 Å, against 3.26 in the perfect film"}}, "end_over_the_start_eV": {"r²SCAN": -0.27, "HSE06": -0.34, "DD-PBE0": -0.33, "HISS": -0.17, "HSE06, relaxed": -0.35}, "barrier_eV": {"r²SCAN": 1.6, "HSE06": 1.7, "DD-PBE0": 1.72, "HISS": 1.97, "HSE06, relaxed": 1.7}, "barrier's_range_across_methods": {"eV": 0.36, "percent_of_their_mean": 21}, "zero-point_change_eV": -0.08, "rates": {"100 °C": {"prefactor_THz": 220.0, "log10_of_the_rate_per_second": {"r²SCAN": -7.3, "HSE06": -8.6, "DD-PBE0": -8.9, "HISS": -12.2, "HSE06, relaxed": -8.6}, "range_in_decades": 4.9, "H's_rate_over_D's": 2.0}, "250 °C": {"prefactor_THz": 130.0, "log10_of_the_rate_per_second": {"r²SCAN": -1.3, "HSE06": -2.3, "DD-PBE0": -2.5, "HISS": -4.8, "HSE06, relaxed": -2.2}, "range_in_decades": 3.5, "H's_rate_over_D's": 1.6}, "400 °C": {"prefactor_THz": 100.0, "log10_of_the_rate_per_second": {"r²SCAN": 2.0, "HSE06": 1.3, "DD-PBE0": 1.1, "HISS": -0.7, "HSE06, relaxed": 1.3}, "range_in_decades": 2.7, "H's_rate_over_D's": 1.5}}}, {"hop": "from H on metal to a hydroxyl", "saddles_on_the_way": 2, "H_moves_Å": [3.75], "film's_change": {"furthest_move": "Ga by 1.82 Å", "move_over_0.5_Å": "1 Ga and 3 O", "bonds_broken": "1 In–O and 1 Ga–O", "bonds_made": "1 Ga–O"}, "saddle": {"its_unstable_mode_moves_most": "H", "hydrogen": [{"nearest_O_Å": 1.436, "next_O_Å": 2.55, "between_those_O_Å": 2.95, "nearest_O's_metals": "Ga at 1.97 Å (3 O), In at 2.09 Å (6 O), In at 2.19 Å (6 O)", "its_metals": "Ga at 1.69 Å (3 O), Zn at 1.78 Å (4 O)", "Bader_charge_e": -0.06}], "atoms_within_3.5_Å_of_the_moving_H_xyz": "H 0.00 0.00 0.00; O 0.79 1.06 -0.57; Ga 1.50 -0.75 -0.21; Zn -0.99 -0.54 1.38; O 0.08 1.12 2.29; O -2.56 0.51 0.89; In 1.72 1.92 1.23; In -0.11 1.87 -2.27; O 2.84 -0.06 0.87; O -1.77 -2.35 0.93; O 2.02 -1.85 -1.53; O -1.45 -1.89 -2.20; O -1.92 0.90 -2.54; Zn -2.56 2.30 0.14", "imaginary_wavenumber_cm⁻¹": 1271}, "end": {"hydrogen_is": "a hydroxyl", "hydrogen": [{"nearest_O_Å": 0.971, "next_O_Å": 2.32, "between_those_O_Å": 2.79, "nearest_O's_metals": "Ga at 2.14 Å (3 O), In at 2.17 Å (6 O), In at 2.32 Å (6 O)", "Bader_charge_e": 0.56}], "trapped_electrons": {"of_the_highest_filled_level": "Ga with 3 O has 29% (and gains 0.87 e), Zn with 4 O has 8% (and gains 0.14 e)", "closest_of_those_metals": "Ga–Zn at 2.78 Å, against 3.00 in the perfect film"}}, "end_over_the_start_eV": {"r²SCAN": 0.64, "HSE06": 0.68, "DD-PBE0": 0.7, "HISS": 0.92, "HSE06, relaxed": 0.68}, "barrier_eV": {"r²SCAN": 2.07, "HSE06": 2.21, "DD-PBE0": 2.24, "HISS": 2.48, "HSE06, relaxed": 2.21}, "barrier's_range_across_methods": {"eV": 0.42, "percent_of_their_mean": 19}, "zero-point_change_eV": -0.07, "rates": {"100 °C": {"prefactor_THz": 270.0, "log10_of_the_rate_per_second": {"r²SCAN": -13.5, "HSE06": -15.4, "DD-PBE0": -15.8, "HISS": -19.1, "HSE06, relaxed": -15.4}, "range_in_decades": 5.6, "H's_rate_over_D's": 3.2}, "250 °C": {"prefactor_THz": 110.0, "log10_of_the_rate_per_second": {"r²SCAN": -5.9, "HSE06": -7.3, "DD-PBE0": -7.5, "HISS": -9.9, "HSE06, relaxed": -7.3}, "range_in_decades": 4.0, "H's_rate_over_D's": 1.9}, "400 °C": {"prefactor_THz": 78.0, "log10_of_the_rate_per_second": {"r²SCAN": -1.6, "HSE06": -2.7, "DD-PBE0": -2.9, "HISS": -4.7, "HSE06, relaxed": -2.7}, "range_in_decades": 3.1, "H's_rate_over_D's": 1.6}}}, {"hop": "H moves among the metals", "saddles_on_the_way": 2, "H_moves_Å": [4.09], "film's_change": {"furthest_move": "O by 0.67 Å", "move_over_0.5_Å": "1 O", "bonds_broken": "1 Ga–O"}, "saddle": {"its_unstable_mode_moves_most": "H", "hydrogen": [{"nearest_O_Å": 2.305, "its_metals": "In at 1.79 Å (5 O)", "Bader_charge_e": -0.33}], "atoms_within_3.5_Å_of_the_moving_H_xyz": "H 0.00 0.00 0.00; In 0.15 1.64 -0.72; O 2.18 0.74 -0.15; O -1.91 0.53 -1.32; O 0.63 -1.81 -1.72; O -1.78 -0.55 1.85; O -0.75 2.46 0.98; In -2.51 1.11 0.69; In -1.45 -1.33 -2.14; In 2.44 -0.68 -1.69; In -0.12 -1.74 2.56; O 1.17 -2.74 1.37; Ga 2.79 0.81 1.68", "imaginary_wavenumber_cm⁻¹": 138}, "end": {"hydrogen_is": "H on metal", "hydrogen": [{"nearest_O_Å": 2.51, "its_metals": "Ga at 1.61 Å (3 O), In at 2.14 Å (5 O)", "Bader_charge_e": -0.44}]}, "end_over_the_start_eV": {"r²SCAN": 0.42, "HSE06": 0.45, "DD-PBE0": 0.45, "HISS": 0.48, "HSE06, relaxed": 0.44}, "barrier_eV": {"r²SCAN": 2.17, "HSE06": 2.2, "DD-PBE0": 2.21, "HISS": 2.36, "HSE06, relaxed": 2.2}, "barrier's_range_across_methods": {"eV": 0.19, "percent_of_their_mean": 8}, "zero-point_change_eV": -0.03, "rates": {"100 °C": {"prefactor_THz": 16.0, "log10_of_the_rate_per_second": {"r²SCAN": -16.1, "HSE06": -16.6, "DD-PBE0": -16.7, "HISS": -18.6, "HSE06, relaxed": -16.6}, "range_in_decades": 2.5, "H's_rate_over_D's": 1.1}, "250 °C": {"prefactor_THz": 15.0, "log10_of_the_rate_per_second": {"r²SCAN": -7.7, "HSE06": -8.0, "DD-PBE0": -8.1, "HISS": -9.5, "HSE06, relaxed": -8.1}, "range_in_decades": 1.8, "H's_rate_over_D's": 1.1}, "400 °C": {"prefactor_THz": 15.0, "log10_of_the_rate_per_second": {"r²SCAN": -3.1, "HSE06": -3.3, "DD-PBE0": -3.4, "HISS": -4.5, "HSE06, relaxed": -3.3}, "range_in_decades": 1.4, "H's_rate_over_D's": 1.1}}}]}], "note_on_the_runs": "A run of rough relaxations has up to four, with the time of all and the steps of the longest.", "run_times": ["rough r²SCAN relaxations of a search, in our DFT code, 9 runs (174 atoms): 399 to 641 s each on 8 vCPUs (AMD EPYC).", "rough r²SCAN bands, with their saddles and descents, in our DFT code, 20 runs (174 atoms): 331 to 2,760 s each on 8 vCPUs (AMD EPYC).", "r²SCAN saddle search and single point, in our DFT code, 4 runs (174 atoms): 339 to 401 s each on 8 vCPUs (AMD EPYC).", "single points in HSE06, DD-PBE0, HISS, with the search for lower states, in our DFT code, 6 runs (174 atoms): 43 to 117 s each on one H200.", "HSE06 saddle search and single point, in our DFT code, 3 runs (174 atoms): 33 to 41 s each on one H200.", "r²SCAN relaxation and single point, in our DFT code, 3 runs (174 atoms): 255 to 364 s each on 8 vCPUs (AMD EPYC).", "HSE06 relaxation and single point, in our DFT code, 3 runs (174 atoms): 26 to 31 s each on one H200.", "the whole cell's rough r²SCAN force constants, by finite differences, in our DFT code, 4 runs (174 atoms): 185 to 210 s each on one H200."]}